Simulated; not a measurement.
{"material": "amorphous Al₄₅Si₄₂La₁₃ oxynitride with 33% N", "family": "silicate, aluminate and oxynitride glasses", "design": {"Al": 45, "Mg": 0, "Sr": 0, "La": 13, "Y": 0, "Sc": 0, "Ta": 0, "Ti": 0, "nitrogen": 33}, "nominal_atomic_percent": {"Al": 18.23, "Si": 17.02, "La": 5.27, "O": 39.85, "N": 19.63}, "method": "One small cell of this glass, which a learned potential quenched from the melt. r²SCAN in the DFT code relaxed the atoms without spin, in a cell whose volume the potential had set, and HSE06 was run on the result. A gap lies between a cell's highest filled and lowest empty levels at Γ, so tail and defect states count. The formation energy is from the elements' crystals and O₂ and N₂ molecules, with no correction. The quench is many orders of magnitude faster than any real melt's, and the glass has no hydrogen or pores, so a deposited film may be denser or lighter. This composition may crystallise, unmix or lose nitrogen when it is really melted.", "check_against_measurements": "None of these values has been checked against measurements.", "atoms_in_the_cell": {"Al": 15, "La": 4, "N": 15, "O": 32, "Si": 13}, "shows_crystalline_order": false, "formation_energy_ev_per_atom": -2.448, "r2scan_gap_ev": 2.911, "hse06_gap_ev": 3.757, "relaxation": {"converged": true, "steps": 8, "energy_change_ev": -0.161, "largest_force_left_ev_per_angstrom": 0.027}, "structure_from_the_learned_potential": {"cubic_cell_side_angstrom": 9.95, "positions_angstrom": {"Al": [[9.936, 5.973, 1.064], [8.64, 0.439, 7.766], [5.287, 8.079, 9.925], [8.201, 3.854, 4.055], [2.913, 0.073, 9.391], [0.641, 5.176, 5.387], [0.797, 3.911, 2.483], [3.413, 3.049, 0.136], [8.784, 8.222, 2.643], [7.627, 3.163, 7.345], [0.194, 2.409, 5.801], [5.11, 4.866, 0.742], [9.678, 8.292, 5.422], [8.089, 3.166, 0.689], [5.459, 0.251, 2.816]], "La": [[6.144, 9.42, 6.005], [3.338, 3.317, 7.086], [8.198, 7.374, 8.38], [1.843, 0.287, 3.369]], "N": [[1.514, 9.72, 0.801], [3.667, 3.751, 4.63], [7.406, 5.466, 3.671], [4.099, 5.552, 6.637], [1.853, 3.043, 9.17], [8.625, 8.916, 6.754], [8.399, 6.905, 1.438], [5.508, 6.682, 1.543], [2.839, 7.72, 2.386], [6.655, 6.843, 6.278], [4.038, 3.746, 1.72], [2.073, 6.133, 4.795], [3.502, 8.311, 9.68], [5.712, 9.589, 1.164], [9.065, 0.023, 2.175]], "O": [[1.834, 1.543, 5.646], [6.889, 0.705, 3.816], [6.416, 4.381, 7.425], [9.275, 6.41, 5.634], [1.36, 9.0, 5.57], [1.249, 5.632, 2.314], [0.02, 4.137, 4.039], [8.393, 3.315, 5.732], [6.909, 4.593, 1.062], [7.996, 8.065, 4.251], [4.204, 1.369, 9.56], [0.989, 7.079, 0.18], [2.039, 0.233, 7.935], [4.115, 1.388, 3.17], [8.979, 9.542, 9.343], [6.064, 9.429, 8.679], [8.765, 3.606, 8.772], [0.417, 7.859, 3.496], [5.867, 6.673, 8.752], [7.235, 1.434, 7.306], [4.404, 4.229, 9.21], [5.053, 8.692, 3.647], [9.863, 1.735, 7.545], [1.006, 3.904, 6.483], [4.557, 6.233, 3.943], [9.638, 1.863, 0.312], [9.579, 4.239, 1.172], [1.916, 2.621, 2.75], [3.877, 9.935, 6.055], [6.84, 1.976, 0.103], [9.516, 1.281, 4.449], [8.139, 2.665, 2.665]], "Si": [[3.578, 2.991, 3.136], [7.644, 6.572, 4.967], [5.639, 5.823, 7.261], [0.271, 2.717, 8.893], [5.842, 0.714, 9.836], [3.653, 5.417, 5.012], [9.81, 0.24, 0.641], [2.202, 8.058, 0.721], [7.087, 5.972, 2.016], [4.53, 7.381, 2.827], [8.37, 1.129, 3.283], [2.317, 0.127, 6.377], [1.723, 6.83, 3.338]]}}, "structure_relaxed_by_dft": {"cubic_cell_side_angstrom": 9.95, "positions_angstrom": {"Al": [[9.939, 5.973, 1.087], [8.614, 0.439, 7.778], [5.298, 8.11, 9.888], [8.212, 3.864, 4.059], [2.896, 0.092, 9.39], [0.659, 5.166, 5.399], [0.798, 3.898, 2.494], [3.426, 3.051, 0.153], [8.786, 8.217, 2.623], [7.629, 3.18, 7.359], [0.178, 2.408, 5.82], [5.101, 4.853, 0.747], [9.702, 8.292, 5.406], [8.079, 3.165, 0.67], [5.438, 0.242, 2.812]], "La": [[6.09, 9.422, 6.037], [3.355, 3.289, 7.108], [8.267, 7.305, 8.278], [1.817, 0.287, 3.357]], "N": [[1.495, 9.707, 0.792], [3.651, 3.742, 4.634], [7.414, 5.472, 3.668], [4.146, 5.53, 6.627], [1.866, 3.004, 9.185], [8.667, 8.923, 6.754], [8.393, 6.908, 1.416], [5.504, 6.662, 1.543], [2.842, 7.686, 2.366], [6.66, 6.875, 6.262], [4.059, 3.725, 1.737], [2.084, 6.124, 4.808], [3.505, 8.335, 9.67], [5.756, 9.608, 1.159], [9.053, 0.027, 2.18]], "O": [[1.802, 1.548, 5.648], [6.863, 0.704, 3.833], [6.525, 4.479, 7.475], [9.282, 6.414, 5.643], [1.389, 8.995, 5.545], [1.232, 5.623, 2.329], [0.037, 4.107, 4.059], [8.38, 3.319, 5.736], [6.912, 4.588, 1.051], [8.016, 8.067, 4.233], [4.202, 1.375, 9.564], [0.989, 7.066, 0.184], [2.016, 0.205, 7.932], [4.073, 1.358, 3.169], [8.952, 9.535, 9.346], [6.013, 9.482, 8.647], [8.791, 3.623, 8.784], [0.423, 7.86, 3.488], [5.894, 6.739, 8.722], [7.233, 1.456, 7.298], [4.414, 4.23, 9.206], [5.038, 8.679, 3.634], [9.837, 1.739, 7.557], [0.977, 3.908, 6.518], [4.574, 6.225, 3.951], [9.612, 1.856, 0.306], [9.561, 4.24, 1.203], [1.909, 2.597, 2.73], [3.872, 0.058, 6.065], [6.827, 2.006, 0.081], [9.482, 1.24, 4.478], [8.132, 2.655, 2.688]], "Si": [[3.579, 2.977, 3.148], [7.647, 6.588, 4.954], [5.656, 5.856, 7.269], [0.287, 2.706, 8.891], [5.838, 0.735, 9.832], [3.676, 5.4, 5.017], [9.789, 0.236, 0.634], [2.209, 8.055, 0.702], [7.087, 5.962, 2.002], [4.528, 7.359, 2.825], [8.345, 1.12, 3.302], [2.298, 0.143, 6.379], [1.736, 6.819, 3.348]]}}, "run_times": ["a learned potential's quench at 7 K/ps in LAMMPS, 4 melts to a run, 4 runs (400 to 402 atoms): 3,031 to 3,490 s each on 4 vCPUs (Intel Xeon).", "a learned potential's quench of 6 small cells in LAMMPS (79 atoms): 209 s on 4 vCPUs (AMD EPYC).", "r²SCAN relaxation, 6 runs (79 to 81 atoms): 18 to 94 s each on 16 vCPUs (AMD EPYC).", "r²SCAN single point, 6 runs (79 to 81 atoms): 7 to 16 s each on 16 vCPUs (AMD EPYC, Intel Xeon).", "HSE06 single point, 6 runs (79 to 81 atoms): 17 to 24 s each on 16 vCPUs (AMD EPYC, Intel Xeon)."]}